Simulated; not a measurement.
{"formula": "Pa2AsON", "space_group": "P3m1", "property": "plasma frequency and Fermi velocity", "method": {"name": "r²SCAN", "program": "The DFT code and BoltzTraP2 26.3.1", "known_error": "In our tests on 28 metals, its plasma frequencies missed the measured ones by 13% in the median and were mostly too high, most of all in the magnets Fe and FeSn, at 1.7 and 2.6 times the measured."}, "notes": ["BoltzTraP2 interpolated the bands from 724 irreducible k-points. The sums over the Fermi surface are at 300 K, without spin–orbit coupling. The plasma frequency is Drude's, unscreened. All electrons are taken to have one mean free path λ, which isn't calculated. Correlations that make electrons heavier are left out.", "In reality an actinide's 5f bands are much changed by spin–orbit coupling and by correlation, which are left out, so these figures are only a rough guide wherever those bands reach the Fermi level.", "These are the figures of the magnetic order that is given, and can change much with that order.", "The remaining notes are on the crystal's structure and ground state.", "Few compounds of Pa have been made, so a missing competing phase is likelier than usual.", "DFT can miss strong correlation in the 5f bands of protactinium, so the real states at the Fermi level may be quite different."], "caution": "Some of these results are doubtful; see the notes after them.", "values": {"plasma_frequency_eV": 0.51, "rms_fermi_velocity_1e5_m_per_s": 1.08, "resistivity_times_mean_free_path_1e-16_ohm_m2": 222, "lowest_plasma_frequency_eV": 0.42, "highest_plasma_frequency_eV": 0.65, "resistivity_times_mean_free_path_along_best_axis_1e-16_ohm_m2": 142, "resistivity_times_mean_free_path_along_worst_axis_1e-16_ohm_m2": 307, "spin_polarisation_of_current_percent": 90}, "structure": {"cell": {"a": 3.893, "c": 6.796}, "sites": [["Pa", "1a", 0, 0, 0], ["Pa", "1b", "1/3", "2/3", 0.4292], ["As", "1c", "2/3", "1/3", 0.7152], ["O", "1a", 0, 0, 0.3423], ["N", "1b", "1/3", "2/3", 0.1002]], "relaxed_in": "r²SCAN", "starting_structure": "a guess, made by putting other elements into another crystal's structure, and relaxing or resizing it with learned potentials"}, "ground_state": {"method": "r²SCAN", "program": "dft", "energy_above_hull_meV_per_atom": 0, "magnetic_order": "ferrimagnetic"}, "notes_on_the_results": {"notes": ["The plasma frequency is 0.42 eV in the ab plane and 0.65 along c, with a root mean square of 0.51.", "The resistivity times λ is 307 × 10⁻¹⁶ Ω m² in the ab plane and 142 along c, with a harmonic mean of 222.", "The mean plasma frequency is 0.49 eV for the spin of the positive moments and 0.12 eV for the spin of the negative moments, which add in squares. In these sums the two spins have 0.14 and 0.02 states per eV and atom, with root-mean-square velocities of 1.11 and 0.77 × 10⁵ m/s. With one relaxation time, the current's spin polarisation is 90%, in favour of the spin of the positive moments.", "In this method it has few carriers, whose number rests on a slight overlap of the bands, so these figures are only rough.", "The remaining notes are on the crystal's structure and ground state.", "DFT often gives a metal weak moments that the real one lacks, so this one's may not be real.", "Spin–orbit coupling takes the ground state's density of states at the Fermi level from 0.23 to 0.41 per eV per atom."]}, "run_times": {"this_property": ["r²SCAN single point with band energies, 5 runs (5 atoms, 1,352 k-points, spin-polarised): from 27 s (bands at 320 k-points) to 33 s (bands at 724 k-points) on 16 vCPUs (Intel Xeon), summing to 2.5 min.", "BoltzTraP2, band interpolation and Boltzmann transport, 3 runs (5 atoms, 6 bands): from 5 s (101 irreducible k-points) to 6 s (724 irreducible k-points) on 4 vCPUs (Intel Xeon), summing to 17 s.", "Together these used 41 vCPU-minutes."]}}